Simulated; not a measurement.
{"material": "Fm-3m CaF₂(110) on I-42d AgAlTe₂(101)", "family": "junctions of semiconductors and insulators", "design": {"substrate": "AgAlTe2", "film": "CaF2", "fit": 1}, "method": "One abrupt interface between two stoichiometric slabs in vacuum, at 0 K, with the film strained to the substrate. Indices are on the axes of each space group's standard setting. Each crystal was relaxed beforehand in r²SCAN+rVV10 in VASP. The learned potential PET-MAD ranked its faces and endings, and with D3 chose the arrangement, and but for magnetic metals and some other magnets set the film's thinning and inner displacements and each slab's far face, which DFT holds as they are. r²SCAN+rVV10 in our DFT code (PAW, 480 eV, dipole correction) relaxed up to 6 Å on each side of the interface, and the same atoms of each slab alone, for up to three pairs of endings. The values are those of the pair with the highest work of separation less the cost of its two cuts, which is the potential's less what the bare slabs gain in DFT. Band edges are those of the unstrained bulk crystals in HSE06, plus any spin–orbit shift from r²SCAN in VASP, lined up by the atoms' potentials in each slab's middle, and followed to the interface along any field there.", "check_against_measurements": {"summary": "The valence offsets were compared with published measurements on 103 pairs, whatever face was measured, and the conduction offsets on 40, many of them derived from measured gaps. They were 0.91 and 0.93 eV off (root mean square). Half of the valence offsets were within 0.38 eV, but 19 missed by over 1 eV, and the worst by 3.9 eV. Sorted afterwards, those with a face that is said to be made neutral by a partly filled plane, or with a warning of a field, did no better than predicting no change, and those with a gap of over 6 eV were about 1.2 eV off. The work and the dipole are unchecked. About a fifth of the library was added after this comparison: most of its magnets, ordered alloys and semimetals, every crystal of over 24 atoms, and those with Pr, Nd or a noble gas.", "properties": {"valence offset": {"bar": "missed, with a mean error in a change of 0.92 eV, against a bar of 0.35 and 1.76 for predicting no change", "least_change_taken_as_resolved": "0.95 eV"}, "conduction offset": {"bar": "missed, with a mean error in a change of 0.70 eV, against a bar of 0.35 and 1.42 for predicting no change", "least_change_taken_as_resolved": "0.95 eV"}}}, "known_limit": "Our DFT code often warns that a k-mesh, which is shifted off Γ, lacks the crystal's symmetry. For 107 bulk crystals with that warning, the HSE06 gaps were within 0.1 eV of VASP's. Its effect on the slabs is untested.", "warnings": ["Nothing tests how far the two crystals would react in time, or whether this interface could be grown. Other faces, endings or oxygen contents can give very different values."], "caution": "Some of these results are doubtful; see the notes after them.", "substrate": {"formula": "AgAlTe2", "space_group": "I-42d", "lattice_lengths_A": [6.338, 6.338, 12.03], "face": "(101)", "cells_in_the_ending": 1, "outer_planes_before_relaxing": "Ag, Te at 0.7 Å, Ag at 1.4 Å, Te at 2.2 Å", "on_the_relaxed_bare_face": "each element's outermost atom lies at a depth of 0.0 Å for Te, 0.7 Å for Ag and 2.3 Å for Al", "hse06_gap_eV": 1.96, "r2scan_rvv10_gap_without_spin_orbit_coupling_eV": 1.71, "spin_orbit_coupling_included": true, "bare_ionisation_energy_eV": 5.44, "bare_electron_affinity_eV": 3.47}, "film": {"formula": "CaF2", "space_group": "Fm-3m", "lattice_lengths_A": [5.427, 5.427, 5.427], "face": "(110)", "cells_in_the_ending": 1, "outer_planes_before_relaxing": "CaF₂, CaF₂ at 1.9 Å", "on_the_relaxed_bare_face": "each element's outermost atom lies at a depth of 0.0 Å for F and 0.2 Å for Ca", "note": "The lattice lengths are the unstrained crystal's, and the bare levels the strained film's.", "hse06_gap_eV": 9.49, "r2scan_rvv10_gap_without_spin_orbit_coupling_eV": 7.94, "spin_orbit_coupling_included": false, "bare_ionisation_energy_eV": 8.79, "bare_electron_affinity_eV": -0.71}, "fit": "6 cells of CaF₂(110) on 3 of AgAlTe₂(101), with [1-14] along [1-3-1], in 129.3 Å² and 276 atoms; the film is strained by +2.3% and +1.1% in the plane and −1.5% along its normal", "values": {"valence_offset_eV": -3.95, "conduction_offset_eV": 3.58, "work_of_separation_J_per_m2": 0.21, "shortest_distance_across_A": 2.39, "interface_dipole_eV": -0.6, "alignment": "straddling (type I), with the lower conduction edge in AgAlTe₂ and the higher valence edge in AgAlTe₂"}, "standard_errors": {}, "definitions": {"valence_offset_eV": "The film's valence edge less the substrate's.", "conduction_offset_eV": "The film's conduction edge less the substrate's.", "work_of_separation_J_per_m2": "The energy to part the interface into two relaxed slabs, with the film still strained.", "shortest_distance_across_A": "The shortest distance between an atom of the substrate and one of the film.", "interface_dipole_eV": "How far joining raises the film's levels against the substrate's, from where a common vacuum level puts them."}, "search": ["the learned potential PET-MAD, with D3's dispersion, relaxed 32 placings of 2 pairs of endings, and has a work of separation of 0.25 J/m² for this one", "AgAlTe₂ ends, before relaxing and in one cell of its face, in Ag, Te at 0.7 Å, Ag at 1.4 Å, Te at 2.2 Å", "CaF₂ ends, before relaxing and in one cell of its face, in CaF₂, CaF₂ at 1.9 Å"], "other_endings": ["in the same DFT with AgAlTe₂ ending in Te, Al at 0.6 Å, Te at 1.3 Å, Al at 2.0 Å, which ranks 0.03 J/m² behind: valence offset −3.44 eV, conduction offset +4.09 eV, dipole −0.20 eV and work of separation 0.18 J/m², with a bare ionisation energy of 5.55 eV for AgAlTe₂ and F–Te nearest across (its joined cell's furthest atom, of Al, moved 0.98 Å)"], "bonding": "shortest distance across 2.39 Å (F–Ag, the film's atom first); contacts within 1.17 times their covalent radii and 0.7 Å of both atoms' shortest: Ca–Te 3.1 per nm² at 3.25–3.61 Å, Ca–Ag 0.8 per nm² at 3.48 Å", "structure": {"cell_A": [[9.507, 6.799, 0.0], [-9.507, 6.799, 0.0], [0.0, 0.0, 53.76]], "symbols": "Te Al Te Al Te Ag Te Ag Te Al Te Al Te Ag Te Ag Te Al Te Al Te Ag Te Ag Te Al Te Al Te Ag Te Ag Te Al Te Al Te Ag Te Ag Te Al Te Al Te Ag Te Ag Te Al Te Al Te Ag Te Ag Te Al Te Al Te Ag Te Ag Te Al Te Al Te Ag Te Ag Te Al Te Al Te Ag Te Ag Te Al Te Al Te Ag Te Ag Te Al Te Al Te Ag Te Ag Ca F F Ca F F Ca F F Ca F F Ca F F Ca F F Ca F F Ca F F Ca F F Ca F F Ca F F Ca F F Ca F F Ca F F Ca F F Ca F F Ca F F Ca F F Ca F F Ca F F Ca F F Ca F F Ca F F Ca F F Ca F F Ca F F Ca F F Ca F F Ca F F Ca F F Ca F F Ca F F Ca F F Ca F F Ca F F Ca F F Ca F F Ca F F Ca F F Ca F F Ca F F Ca F F Ca F F Ca F F Ca F F Ca F F Ca F F Ca F F Ca F F Ca F F Ca F F Ca F F Ca F F Ca F F Ca F F Ca F F Ca F F Ca F F Ca F F Ca F F", "substrate_atoms": 96, "positions_from_the_learned_potential_A": [[-1.51, 7.98, 6.53], [-0.42, 9.89, 7.78], [-4.7, 5.38, 7.49], [3.17, 7.31, 8.41], [1.71, 9.44, 9.14], [-6.19, 4.86, 9.79], [-1.74, 6.78, 10.56], [-0.02, 8.86, 11.24], [-4.75, 4.2, 12.08], [-0.0, 13.01, 12.67], [1.71, 8.28, 13.37], [3.17, 10.35, 14.07], [1.58, 12.36, 14.65], [-0.0, 7.69, 15.47], [-1.71, 9.76, 16.17], [-0.0, 11.83, 16.87], [1.58, 7.16, 17.69], [3.17, 9.17, 18.27], [1.71, 11.24, 18.97], [-6.34, 6.51, 19.67], [-1.58, 8.51, 20.26], [-0.0, 10.64, 21.08], [-4.88, 5.91, 21.78], [3.17, 7.98, 22.48], [1.56, 10.11, 23.33], [-6.34, 5.31, 23.87], [-1.42, 7.41, 24.55], [0.04, 9.45, 25.42], [-4.65, 4.79, 25.81], [-3.51, 7.34, 26.29], [0.96, 8.61, 27.68], [2.97, 10.04, 26.78], [-7.85, 7.98, 6.53], [2.75, 3.09, 7.78], [-1.53, 12.18, 7.49], [-3.16, 7.31, 8.41], [-4.62, 9.44, 9.14], [6.48, 4.86, 9.79], [-8.07, 6.78, 10.56], [-6.36, 8.86, 11.24], [-1.58, 11.0, 12.08], [3.17, 6.21, 12.67], [-4.62, 8.28, 13.37], [-3.17, 10.35, 14.07], [4.75, 5.56, 14.65], [-6.34, 7.69, 15.47], [1.46, 2.96, 16.17], [3.17, 5.03, 16.87], [-4.75, 7.16, 17.69], [-3.17, 9.17, 18.27], [4.88, 4.44, 18.97], [6.34, 6.51, 19.67], [1.58, 1.72, 20.26], [3.17, 3.84, 21.08], [7.79, 5.91, 21.78], [-3.17, 7.98, 22.48], [-4.68, 10.16, 23.21], [6.4, 5.32, 23.93], [-7.73, 7.43, 24.55], [3.26, 2.73, 25.19], [-1.55, 11.51, 25.96], [-0.37, 0.49, 26.23], [-5.17, 9.08, 27.45], [-3.35, 11.02, 28.07], [4.82, 7.98, 6.53], [-3.58, 3.09, 7.78], [1.63, 5.38, 7.49], [0.0, 0.51, 8.41], [-1.45, 2.64, 9.14], [0.15, 4.86, 9.79], [4.6, 6.78, 10.56], [6.32, 8.86, 11.24], [1.58, 4.2, 12.08], [-3.17, 6.21, 12.67], [-1.46, 1.48, 13.37], [-0.0, 3.55, 14.07], [-1.58, 5.56, 14.65], [6.34, 7.69, 15.47], [4.62, 9.76, 16.17], [-3.17, 5.03, 16.87], [7.92, 7.16, 17.69], [-0.0, 2.37, 18.27], [-1.46, 4.44, 18.97], [-0.0, 6.51, 19.67], [4.75, 8.51, 20.26], [-3.17, 3.84, 21.08], [1.46, 5.91, 21.78], [-0.0, 1.18, 22.48], [-1.57, 3.31, 23.27], [-0.0, 5.3, 23.89], [4.92, 7.41, 24.55], [-3.12, 2.69, 25.28], [1.63, 4.7, 25.84], [2.82, 7.21, 26.27], [-2.16, 2.04, 27.54], [0.24, 3.2, 27.6], [5.97, 4.35, 47.04], [3.64, 4.43, 47.23], [5.13, 6.54, 47.23], [5.97, 7.75, 45.41], [6.77, 5.5, 45.3], [-4.34, 10.0, 45.3], [5.97, 4.35, 43.41], [3.6, 4.36, 43.45], [5.18, 6.61, 43.45], [5.97, 7.75, 41.55], [6.77, 5.5, 41.55], [-4.33, 10.01, 41.55], [5.97, 4.35, 39.66], [3.6, 4.36, 39.66], [5.18, 6.61, 39.66], [5.97, 7.75, 37.77], [6.77, 5.5, 37.77], [-4.33, 10.01, 37.77], [5.97, 4.35, 35.88], [3.6, 4.36, 35.88], [5.18, 6.61, 35.88], [5.97, 7.76, 34.02], [6.76, 5.51, 34.0], [-4.33, 10.0, 33.98], [5.97, 4.34, 32.11], [3.62, 4.38, 32.12], [5.25, 6.57, 32.04], [5.96, 7.81, 30.32], [6.83, 5.51, 29.85], [-4.26, 10.02, 30.26], [-6.71, 6.62, 47.04], [-9.03, 6.7, 47.23], [1.96, 2.01, 47.23], [2.8, 3.22, 45.41], [-5.9, 7.77, 45.3], [-7.51, 5.47, 45.3], [-6.7, 6.62, 43.41], [-9.08, 6.63, 43.45], [2.01, 2.08, 43.45], [2.8, 3.22, 41.55], [-5.9, 7.76, 41.55], [-7.5, 5.48, 41.55], [-6.7, 6.62, 39.66], [-9.07, 6.63, 39.66], [2.01, 2.08, 39.66], [2.8, 3.22, 37.77], [-5.9, 7.76, 37.77], [-7.5, 5.48, 37.77], [-6.7, 6.62, 35.88], [-9.07, 6.63, 35.88], [2.01, 2.08, 35.88], [2.79, 3.23, 34.03], [-5.91, 7.77, 33.95], [-7.49, 5.47, 33.99], [-6.69, 6.61, 32.04], [-9.03, 6.63, 32.15], [1.95, 2.14, 32.09], [2.84, 3.23, 30.35], [-5.8, 7.87, 30.36], [-7.53, 5.45, 30.14], [-0.37, 8.88, 47.04], [-2.7, 8.96, 47.23], [-1.21, 11.07, 47.23], [-0.37, 12.28, 45.41], [0.43, 10.04, 45.3], [-1.17, 7.74, 45.3], [-0.37, 8.88, 43.41], [-2.74, 8.89, 43.45], [-1.16, 11.14, 43.45], [-0.36, 12.28, 41.55], [0.43, 10.03, 41.55], [-1.16, 7.74, 41.55], [-0.36, 8.88, 39.66], [-2.74, 8.9, 39.66], [-1.16, 11.14, 39.66], [-0.36, 12.28, 37.77], [0.43, 10.03, 37.77], [-1.16, 7.74, 37.77], [-0.36, 8.88, 35.88], [-2.74, 8.9, 35.88], [-1.16, 11.14, 35.88], [-0.36, 12.29, 34.04], [0.42, 10.04, 33.96], [-1.15, 7.73, 33.98], [-0.36, 8.89, 32.06], [-2.72, 8.9, 32.14], [-1.23, 11.22, 32.1], [-0.32, 12.31, 30.38], [0.44, 10.15, 30.32], [-1.19, 7.71, 30.16], [-3.54, 4.35, 47.04], [-5.87, 4.43, 47.23], [-4.38, 6.54, 47.23], [-3.54, 7.75, 45.41], [-2.73, 5.5, 45.3], [-4.34, 3.2, 45.3], [-3.54, 4.35, 43.41], [-5.91, 4.36, 43.45], [-4.33, 6.61, 43.45], [-3.53, 7.75, 41.55], [-2.74, 5.5, 41.55], [-4.33, 3.21, 41.55], [-3.53, 4.35, 39.66], [-5.9, 4.36, 39.66], [-4.33, 6.61, 39.66], [-3.53, 7.75, 37.77], [-2.74, 5.5, 37.77], [-4.33, 3.21, 37.77], [-3.53, 4.35, 35.88], [-5.9, 4.36, 35.88], [-4.33, 6.61, 35.88], [-3.53, 7.73, 34.03], [-2.71, 5.47, 33.96], [-4.33, 3.22, 33.97], [-3.53, 4.35, 32.0], [-5.91, 4.38, 32.11], [-4.29, 6.57, 32.14], [-3.5, 7.72, 30.38], [-2.67, 5.57, 30.15], [-4.39, 3.18, 30.19], [2.8, 6.62, 47.04], [0.47, 6.7, 47.23], [1.96, 8.81, 47.23], [2.8, 10.02, 45.41], [3.6, 7.77, 45.3], [2.0, 5.47, 45.3], [2.8, 6.62, 43.41], [0.43, 6.63, 43.45], [2.01, 8.87, 43.45], [2.8, 10.02, 41.55], [3.6, 7.76, 41.55], [2.01, 5.48, 41.55], [2.8, 6.62, 39.66], [0.43, 6.63, 39.66], [2.01, 8.87, 39.66], [2.8, 10.02, 37.77], [3.6, 7.76, 37.77], [2.01, 5.48, 37.77], [2.8, 6.62, 35.88], [0.43, 6.63, 35.88], [2.01, 8.87, 35.88], [2.81, 10.02, 34.02], [3.62, 7.74, 33.95], [2.01, 5.48, 33.96], [2.81, 6.62, 32.0], [0.43, 6.64, 32.09], [2.01, 8.86, 32.11], [2.79, 10.04, 30.35], [3.65, 7.82, 30.17], [1.97, 5.39, 30.16], [-0.37, 2.09, 47.04], [-2.7, 2.16, 47.23], [-1.21, 4.27, 47.23], [-0.37, 5.48, 45.41], [0.43, 3.24, 45.3], [-1.17, 0.94, 45.3], [-0.37, 2.09, 43.41], [-2.74, 2.09, 43.45], [-1.16, 4.34, 43.45], [-0.36, 5.49, 41.55], [0.43, 3.23, 41.55], [-1.16, 0.94, 41.55], [-0.36, 2.09, 39.66], [-2.74, 2.1, 39.66], [-1.16, 4.34, 39.66], [-0.36, 5.49, 37.77], [0.43, 3.23, 37.77], [-1.16, 0.94, 37.77], [-0.36, 2.09, 35.88], [-2.74, 2.1, 35.88], [-1.16, 4.34, 35.88], [-0.36, 5.48, 34.02], [0.42, 3.23, 33.99], [-1.16, 0.95, 33.97], [-0.38, 2.07, 32.06], [-2.74, 2.13, 32.11], [-1.1, 4.32, 32.03], [-0.36, 5.54, 30.31], [0.5, 3.26, 29.95], [8.31, 7.63, 30.32]], "relaxed_positions_A": [[-1.51, 7.98, 6.53], [-0.42, 9.89, 7.78], [-4.7, 5.38, 7.49], [3.17, 7.31, 8.41], [1.71, 9.44, 9.14], [-6.19, 4.86, 9.79], [-1.74, 6.78, 10.56], [-0.02, 8.86, 11.24], [-4.75, 4.2, 12.08], [0.0, 13.01, 12.67], [1.71, 8.28, 13.37], [3.17, 10.35, 14.07], [1.58, 12.36, 14.65], [0.0, 7.69, 15.47], [-1.71, 9.76, 16.17], [0.0, 11.83, 16.87], [1.58, 7.16, 17.69], [3.17, 9.17, 18.27], [1.71, 11.24, 18.97], [-6.34, 6.51, 19.67], [-1.58, 8.51, 20.26], [0.0, 10.64, 21.08], [-4.88, 5.91, 21.78], [3.17, 7.98, 22.48], [1.56, 10.11, 23.34], [-6.34, 5.32, 23.87], [-1.41, 7.43, 24.55], [0.06, 9.45, 25.43], [-4.65, 4.79, 25.83], [-3.5, 7.34, 26.27], [1.0, 8.58, 27.68], [3.04, 10.01, 26.88], [-7.85, 7.98, 6.53], [2.75, 3.09, 7.78], [-1.53, 12.18, 7.49], [-3.16, 7.31, 8.41], [-4.62, 9.44, 9.14], [6.48, 4.86, 9.79], [-8.07, 6.78, 10.56], [-6.36, 8.86, 11.24], [-1.58, 11.0, 12.08], [3.17, 6.21, 12.67], [-4.62, 8.28, 13.37], [-3.17, 10.35, 14.07], [4.75, 5.56, 14.65], [-6.34, 7.69, 15.47], [1.46, 2.96, 16.17], [3.17, 5.03, 16.87], [-4.75, 7.16, 17.69], [-3.17, 9.17, 18.27], [4.88, 4.44, 18.97], [6.34, 6.51, 19.67], [1.58, 1.72, 20.26], [3.17, 3.84, 21.08], [7.79, 5.91, 21.78], [-3.17, 7.98, 22.48], [-4.68, 10.17, 23.22], [6.41, 5.33, 23.95], [-7.74, 7.44, 24.55], [3.28, 2.72, 25.19], [-1.52, 11.53, 25.98], [-0.36, 0.5, 26.24], [-5.19, 9.05, 27.47], [-3.35, 10.98, 28.02], [4.82, 7.98, 6.53], [-3.58, 3.09, 7.78], [1.63, 5.38, 7.49], [0.0, 0.51, 8.41], [-1.45, 2.64, 9.14], [0.15, 4.86, 9.79], [4.6, 6.78, 10.56], [6.32, 8.86, 11.24], [1.58, 4.2, 12.08], [-3.17, 6.21, 12.67], [-1.46, 1.48, 13.37], [0.0, 3.55, 14.07], [-1.58, 5.56, 14.65], [6.34, 7.69, 15.47], [4.62, 9.76, 16.17], [-3.17, 5.03, 16.87], [7.92, 7.16, 17.69], [0.0, 2.37, 18.27], [-1.46, 4.44, 18.97], [0.0, 6.51, 19.67], [4.75, 8.51, 20.26], [-3.17, 3.84, 21.08], [1.46, 5.91, 21.78], [0.0, 1.18, 22.48], [-1.56, 3.32, 23.27], [0.0, 5.32, 23.89], [4.94, 7.43, 24.54], [-3.1, 2.7, 25.29], [1.66, 4.7, 25.84], [2.87, 7.19, 26.26], [-2.16, 2.04, 27.57], [0.24, 3.17, 27.52], [5.97, 4.35, 47.02], [3.64, 4.43, 47.21], [5.13, 6.54, 47.21], [5.97, 7.75, 45.39], [6.77, 5.5, 45.28], [-4.34, 10.0, 45.28], [5.97, 4.35, 43.39], [3.6, 4.36, 43.43], [5.18, 6.6, 43.43], [5.97, 7.75, 41.53], [6.77, 5.49, 41.53], [-4.33, 10.0, 41.53], [5.97, 4.35, 39.64], [3.6, 4.36, 39.64], [5.18, 6.6, 39.64], [5.97, 7.75, 37.75], [6.77, 5.49, 37.75], [-4.33, 10.0, 37.75], [5.97, 4.35, 35.86], [3.6, 4.36, 35.86], [5.18, 6.6, 35.86], [5.97, 7.76, 33.99], [6.76, 5.51, 34.0], [-4.33, 10.01, 33.97], [5.98, 4.36, 32.07], [3.62, 4.37, 32.11], [5.23, 6.58, 32.07], [5.94, 7.79, 30.31], [6.78, 5.47, 29.94], [-4.28, 9.98, 30.29], [-6.71, 6.61, 47.02], [-9.03, 6.69, 47.21], [1.96, 2.0, 47.21], [2.8, 3.22, 45.39], [-5.9, 7.77, 45.28], [-7.51, 5.47, 45.28], [-6.7, 6.62, 43.39], [-9.08, 6.62, 43.43], [2.01, 2.07, 43.43], [2.81, 3.22, 41.53], [-5.9, 7.76, 41.53], [-7.5, 5.47, 41.53], [-6.7, 6.62, 39.64], [-9.07, 6.63, 39.64], [2.01, 2.07, 39.64], [2.81, 3.22, 37.75], [-5.9, 7.76, 37.75], [-7.5, 5.47, 37.75], [-6.7, 6.62, 35.86], [-9.07, 6.63, 35.86], [2.01, 2.07, 35.86], [2.8, 3.22, 33.99], [-5.92, 7.77, 33.96], [-7.5, 5.46, 33.99], [-6.7, 6.6, 32.04], [-9.03, 6.62, 32.14], [1.95, 2.13, 32.1], [2.84, 3.22, 30.34], [-5.81, 7.86, 30.39], [-7.53, 5.44, 30.18], [-0.37, 8.88, 47.02], [-2.7, 8.96, 47.21], [-1.21, 11.07, 47.21], [-0.37, 12.28, 45.39], [0.44, 10.03, 45.28], [-1.17, 7.73, 45.28], [-0.37, 8.88, 43.39], [-2.74, 8.89, 43.43], [-1.16, 11.14, 43.43], [-0.36, 12.28, 41.53], [0.43, 10.03, 41.53], [-1.16, 7.74, 41.53], [-0.36, 8.88, 39.64], [-2.73, 8.89, 39.64], [-1.16, 11.14, 39.64], [-0.36, 12.28, 37.75], [0.43, 10.03, 37.75], [-1.16, 7.74, 37.75], [-0.36, 8.88, 35.86], [-2.73, 8.89, 35.86], [-1.16, 11.14, 35.86], [-0.36, 12.29, 34.0], [0.42, 10.03, 33.96], [-1.15, 7.73, 33.99], [-0.37, 8.88, 32.05], [-2.71, 8.89, 32.15], [-1.23, 11.21, 32.11], [-0.33, 12.29, 30.35], [0.44, 10.15, 30.36], [-1.2, 7.7, 30.21], [-3.54, 4.35, 47.02], [-5.86, 4.43, 47.21], [-4.38, 6.54, 47.21], [-3.54, 7.75, 45.39], [-2.73, 5.5, 45.28], [-4.34, 3.2, 45.28], [-3.53, 4.35, 43.39], [-5.91, 4.36, 43.43], [-4.33, 6.6, 43.43], [-3.53, 7.75, 41.53], [-2.73, 5.49, 41.53], [-4.33, 3.21, 41.53], [-3.53, 4.35, 39.64], [-5.9, 4.36, 39.64], [-4.33, 6.6, 39.64], [-3.53, 7.75, 37.75], [-2.73, 5.49, 37.75], [-4.33, 3.21, 37.75], [-3.53, 4.35, 35.86], [-5.9, 4.36, 35.86], [-4.33, 6.6, 35.86], [-3.53, 7.74, 34.01], [-2.71, 5.47, 33.96], [-4.33, 3.21, 33.97], [-3.53, 4.35, 32.0], [-5.91, 4.37, 32.12], [-4.3, 6.57, 32.15], [-3.51, 7.73, 30.38], [-2.68, 5.56, 30.19], [-4.42, 3.16, 30.22], [2.8, 6.61, 47.02], [0.47, 6.69, 47.21], [1.96, 8.8, 47.21], [2.8, 10.01, 45.39], [3.6, 7.77, 45.28], [2.0, 5.47, 45.28], [2.8, 6.62, 43.39], [0.43, 6.62, 43.43], [2.01, 8.87, 43.43], [2.81, 10.01, 41.53], [3.6, 7.76, 41.53], [2.01, 5.47, 41.53], [2.81, 6.62, 39.64], [0.43, 6.63, 39.64], [2.01, 8.87, 39.64], [2.81, 10.01, 37.75], [3.6, 7.76, 37.75], [2.01, 5.47, 37.75], [2.81, 6.62, 35.86], [0.43, 6.63, 35.86], [2.01, 8.87, 35.86], [2.81, 10.01, 33.99], [3.62, 7.74, 33.95], [2.01, 5.47, 33.96], [2.81, 6.61, 32.0], [0.43, 6.63, 32.09], [2.01, 8.85, 32.12], [2.78, 10.03, 30.35], [3.63, 7.8, 30.2], [1.95, 5.38, 30.22], [-0.37, 2.08, 47.02], [-2.7, 2.16, 47.21], [-1.21, 4.27, 47.21], [-0.37, 5.48, 45.39], [0.44, 3.23, 45.28], [-1.17, 0.93, 45.28], [-0.37, 2.08, 43.39], [-2.74, 2.09, 43.43], [-1.16, 4.34, 43.43], [-0.36, 5.48, 41.53], [0.43, 3.23, 41.53], [-1.16, 0.94, 41.53], [-0.36, 2.08, 39.64], [-2.73, 2.09, 39.64], [-1.16, 4.34, 39.64], [-0.36, 5.48, 37.75], [0.43, 3.23, 37.75], [-1.16, 0.94, 37.75], [-0.36, 2.08, 35.86], [-2.73, 2.09, 35.86], [-1.16, 4.34, 35.86], [-0.36, 5.48, 33.99], [0.42, 3.23, 33.98], [-1.16, 0.95, 33.96], [-0.37, 2.08, 32.02], [-2.75, 2.12, 32.1], [-1.11, 4.32, 32.04], [-0.37, 5.52, 30.3], [0.49, 3.23, 29.98], [8.28, 7.6, 30.34]], "largest_force_eV_per_A": 0.057}, "notes_on_the_results": {"warnings": ["The joined cell has rearranged, moving an atom of Ag in AgAlTe₂ by 1.5 Å, and another search could end elsewhere.", "Alone, the slab of AgAlTe₂ has rearranged, moving an atom of Ag by 1.3 Å. Its bare levels are that slab's, and the work is measured against it."]}, "run_times": ["structure search with the learned potential PET-MAD and D3 (276 atoms): 576 s on 16 vCPUs (AMD EPYC).", "r²SCAN+rVV10 potentials and edges of a bulk crystal in our DFT code, 2 runs (3 to 8 atoms): 5 to 9 s each on 16 vCPUs (AMD EPYC, Intel Xeon).", "HSE06 band edges of a bulk crystal in our DFT code, 2 runs (3 to 8 atoms): 5 to 17 s each on 16 vCPUs (AMD EPYC, Intel Xeon).", "r²SCAN+rVV10 relaxation of a slab in our DFT code, 5 runs (96 to 276 atoms): 108 to 1,351 s each on 16 vCPUs (AMD EPYC, Intel Xeon).", "r²SCAN+rVV10 single point of a slab in our DFT code, 5 runs (96 to 276 atoms): 87 to 494 s each on 16 vCPUs (AMD EPYC, Intel Xeon)."]}